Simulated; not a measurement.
{"reaction": "PtF6 + GeH3 → PtF5 + GeH3F", "what": "Abstraction in the gas: GeH3 takes F from Pt.", "about": "One reaction of two uncharged molecules in the gas. The first is a precursor for atomic layer or chemical vapour deposition, a fragment of one or the product of its earlier exchanges, and the other a co-reactant, etchant, by-product or radical that it may meet. Such reactions run where doses overlap, and are only analogues of those on a surface. The reaction was listed by rule, so the same pair may react faster in another way, and its molecules may never have been made. Each is taken as a monomer, though some, such as BH3 and many of Al's, dimerise. Formulas show which atoms are joined, and no multiple bonds.", "method": {"program": "PySCF 2.15.1, in Gaussian basis sets with density fitting. Elements beyond Kr have scalar-relativistic core potentials, and lighter ones no relativity.", "search": "The learned potential OrbMol-v2 searched each molecule's shapes, conformers and spins. It sought the path from random guesses with the bonds half made, and by drawing the free molecules together, and followed each saddle down on both sides. Isomers of one complex are taken to interconvert freely.", "structures": "The lowest few forms of each molecule and the lowest path's saddles were relaxed in ωB97X-D3(BJ), in def2-TZVP with def2-SVP on C and H. So were that path's intermediates, and the reactants' complex and the deepest one where the potential binds them by over 34 kJ/mol, in one whole spin. That functional also gave the harmonic vibrations (by finite differences), the dipoles, the Mayer bond orders and the Hirshfeld charges, whose free atoms are spherical, spin-restricted Hartree–Fock ones.", "energies": "Single points on those structures in def2-TZVPD, with no counterpoise correction. ωB97M-V is the main method, and each molecule has the spin that is lowest in it. Open shells are unrestricted, and so is a singlet saddle, pair's complex or molecule with a partly filled d shell, where ωB97X-D3(BJ) finds that lower. Those states were tested for stability only in that functional, from which the others start. The d⁰ molecules of Cr, Ru and Os were tested too, unless a doubt says otherwise, but are taken as open shells only where all four functionals prefer that by 8 kJ/mol or more, since exact exchange favours it. Other singlet molecules are restricted and untested. r²SCAN has no exact exchange, and usually puts barriers too low. Spin–orbit coupling is left out, but for the levels of free O, OH and halogen atoms, which are from separate first-order PBE0 runs in our DFT code.", "CCSD(T)": "On restricted Hartree–Fock orbitals with a frozen core, in def2-TZVPP, plus MP2's change on going to def2-QZVPP. It isn't extrapolated to a complete basis. Transition metals' outer s and p shells, and the d shells of Ga to Br and In to I, are correlated in these valence bases with no counterpoise correction, which overbinds their saddles and complexes (by up to 26 kJ/mol, or 39%, in a few tests in MP2).", "thermal_terms": "Ideal gases at 1 bar, of rigid rotors with unscaled harmonic vibrations, each in one conformer. The entropy of modes under about 100 cm⁻¹ is damped by Grimme's formula. All the methods share these terms.", "rates": "Transition-state theory from the free reactants over each saddle, with Eckart's tunnelling. That is in series with their meeting, as hard spheres 5 Å across, and with the products' parting, by detailed balance with such a meeting (or for a single product, with its falling apart at kT/h). They're forward rates, in the limit of high pressure, with any complex in a steady state. An error of 10 kJ/mol changes one eightfold at 300 °C. The shared entropies' error can be tenfold too, and isn't in the spread."}, "known_errors": ["Against measurements on small molecules, ωB97M-V missed three of our five marks. Its reaction enthalpies are off by 7 kJ/mol on average (8%) in 27 cases with no transition metal, which passed, and by 20 (24%) in 14 with one, which missed. Its 16 rates of abstraction are off threefold on average, which passed. Its 12 other rates are off twentyfold, and their changes between like cases by 106%, which missed. The worst are its only two of transition metals: Ti(NMe2)4 with NH3 is ten million times too slow, for no known reason, and Fe(CO)4 with H2, which changes spin, 20,000 times too fast. Its 20 activation energies are off by 7 kJ/mol (42%), which missed. In that order CCSD(T), which lacks that Ti case, is off by 6%, 16%, elevenfold, eightfold and 21%. Four more cases have no calculated rate. Nearly all the rates are of silanes and germanes, and none is of Mo, W, Ru, Rh or Ir, nor of an exchange between centres, a silylation, an addition to an oxo or a transfer of O.", "In 47 random cases with a rate, most of them small, a separate search from other random starts gave one over ten times higher in 1 (2%), by 300,000 times, and over ten times lower in 2.", "DFT refines only the potential's lowest saddle for a stage, unless that fails. "], "molecules": {"PtF6": {"spin": "triplet", "other_spins_over_it_kJ_mol": {"singlet, as one determinant that mixes spins (⟨S²⟩ is 1.00 in ωB97M-V), so the pure spin's gap can be twice this": {"ωB97M-V": 18.5, "PW6B95-D3(BJ)": 15.6, "PBE0-D3(BJ)": 16.4, "r²SCAN-D4": 15.9}}, "reacting_bonds": ["Pt–F 1.82 Å, order 0.93"], "charges_e": ["Pt +1.05"], "dipole_D": 0.0, "symmetry_number": 24}, "GeH3": {"spin": "doublet", "dipole_D": 0.02, "symmetry_number": 3}, "PtF5": {"spin": "doublet", "charges_e": ["Pt +1.01"], "dipole_D": 1.74, "symmetry_number": 4}, "GeH3F": {"spin": "singlet", "reacting_bonds": ["Ge–F 1.75 Å, order 0.92"], "charges_e": ["Ge +0.41"], "dipole_D": 2.18, "symmetry_number": 3}}, "reaction_enthalpy_at_298_K_kJ_mol": {"ωB97M-V": -358.1, "PW6B95-D3(BJ)": -336.4, "PBE0-D3(BJ)": -315.4, "r²SCAN-D4": -259.0, "CCSD(T)": -352.2, "range": "99.1 kJ/mol, 31% of their mean size", "signs": "agree"}, "of_which_zero_point_kJ_mol": 5.1, "reaction_entropy_at_298_K_J_mol_K": 23.9, "ωB97M-V_reaction_free_energy_at_1_bar_kJ_mol": {"100 °C": -366.8, "200 °C": -368.8, "300 °C": -370.6, "400 °C": -372.4}, "paths": [{"whole_spin": "doublet", "tries": 288, "path": "The lowest that one search found. A lower one may exist.", "another_search": "Those tries were in two searches, and the other's path is 0.0 powers of ten slower at 300 °C in ωB97M-V.", "stages": [{"no_saddle_in_DFT": "On the potential the free reactants can fall together into an intermediate with both the old and the new bonds with no barrier. ωB97X-D3(BJ) single points at 18 places on that approach, from +5 to -519 kJ/mol over those molecules in their lowest spins, rise by 10 kJ/mol, so there may be a barrier of up to about that, but a search from their top found no saddle of this reaction."}, {"no_saddle_in_DFT": "The potential has one between an intermediate with both the old and the new bonds and the products' complex. DFT converged no saddle from it.", "electronic_energy_of_the_potentials_saddle_over_the_free_reactants_kJ_mol": {"ωB97M-V": -370.7, "PW6B95-D3(BJ)": -349.8, "PBE0-D3(BJ)": -327.9, "r²SCAN-D4": -272.6, "range": "98.1 kJ/mol, 30% of their mean size", "signs": "agree"}}], "lowest_complexes_found": [{"what": "an intermediate with both the old and the new bonds", "enthalpy_over_the_free_reactants_at_298_K_kJ_mol": {"ωB97M-V": -504.7, "PW6B95-D3(BJ)": -475.9, "PBE0-D3(BJ)": -452.0, "r²SCAN-D4": -401.8, "range": "102.9 kJ/mol, 22% of their mean size", "signs": "agree"}, "entropy_at_298_K_J_mol_K": -126.3, "parting": ["Pt–F 2.06 Å, order 0.33"], "forming": ["Ge–F 1.85 Å, order 0.60"], "charge_on_the_first_reactants_atoms_e": -0.39, "spin_on_them": 1.0}]}], "rates": {"no_saddle": "The methods enter only by the reaction's free energy, so their agreement says nothing of the rate's error.", "°C": [100, 200, 300, 400], "log10_rate_constant_cm3_per_molecule_and_s": {"hard spheres": [-9.5, -9.5, -9.5, -9.4]}, "ωB97M-V_log10_chance_per_collision": [0.0, 0.0, 0.0, 0.0], "ωB97M-V_limited_at_300_°C_by": "the reactants' meeting, so this is only a ceiling, and the need to line up can make the real rate far lower"}, "doubts": ["An open 5d shell has strong spin–orbit coupling, which is left out, and can move these energies by tens of kJ/mol.", "Some of these results are doubtful; see the notes after them."], "notes_on_the_results": {"doubts": ["A stage of the doublet path has no saddle in DFT, and its rate takes that stage to be no bottleneck.", "At 100 °C and 1 bar a complex's free energy in ωB97M-V is 90 kJ/mol under both the free reactants' and the products'. So once collisions have cooled it the pair can be held there, and the products may come far more slowly than this rate, which counts only free reactants."]}, "run_times": ["search over shapes, conformers and spins, with the learned potential OrbMol-v2, 4 runs (4 to 7 atoms): 11 to 31 s each on 4 vCPUs (Intel Xeon).", "ωB97X-D3(BJ) relaxations and vibrations, and single points in four functionals, in PySCF, 2 runs (6 to 7 atoms): 1,900 to 4,288 s each on 16 vCPUs (AMD EPYC).", "ωB97X-D3(BJ) relaxations and vibrations, and single points in four functionals, in PySCF, 2 runs (4 to 5 atoms): 32 to 65 s each on 4 vCPUs (AMD EPYC, Intel Xeon).", "search for a reaction's path, with the learned potential OrbMol-v2, 2 runs (11 atoms): 272 to 286 s each on 16 vCPUs (AMD EPYC, Intel Xeon).", "ωB97X-D3(BJ) single points along a path, and a saddle search from its top, in PySCF, 2 runs (11 atoms): 12,053 to 16,288 s each on 8 vCPUs (AMD EPYC, Intel Xeon).", "ωB97X-D3(BJ) saddle search and vibrations, and single points in four functionals, in PySCF, 2 runs (11 atoms): 6,767 to 26,025 s each on 8 vCPUs (AMD EPYC).", "ωB97X-D3(BJ) relaxation of a complex, its vibrations, and single points in four functionals, in PySCF, 4 runs (11 atoms): 2,560 to 4,901 s each on 8 vCPUs (AMD EPYC).", "CCSD(T) in PySCF, with no result as it passed its time limit: 24,004 s on 32 vCPUs (AMD EPYC).", "CCSD(T) in a triple-zeta basis, and MP2 in that and a quadruple-zeta one, in PySCF (11 atoms): 13,288 s on 60 vCPUs (Intel Xeon).", "CCSD(T) in a triple-zeta basis, and MP2 in that and a quadruple-zeta one, in PySCF, 2 runs (6 to 7 atoms): 2,470 to 3,444 s each on 16 vCPUs (AMD EPYC).", "CCSD(T) in a triple-zeta basis, and MP2 in that and a quadruple-zeta one, in PySCF, 2 runs (4 to 5 atoms): 47 to 65 s each on 4 vCPUs (AMD EPYC, Intel Xeon)."]}